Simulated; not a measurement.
{"material": "Pm-3m HfRu(100) on I-42m NiSi₃P₄(100)", "family": "metals on semiconductors and insulators", "design": {"substrate": "NiSi3P4", "film": "HfRu", "fit": 1}, "method": "One abrupt interface between two stoichiometric slabs in vacuum, at 0 K, with the film strained to the substrate. Indices are on the axes of each space group's standard setting. Each crystal was relaxed beforehand in r²SCAN+rVV10 in VASP. The learned potential PET-MAD ranked its faces and endings, and with D3 chose the arrangement, and but for magnetic metals and some other magnets set the film's thinning and inner displacements and each slab's far face, which DFT holds as they are. r²SCAN+rVV10 in our DFT code (PAW, 480 eV, dipole correction) relaxed up to 6 Å on each side of the interface, and the same atoms of each slab alone, for up to three pairs of endings. The values are those of the pair with the highest work of separation less the cost of its two cuts, which is the potential's less what the bare slabs gain in DFT. Band edges are those of the unstrained bulk crystals in HSE06, plus any spin–orbit shift from r²SCAN in VASP, lined up by the atoms' potentials in each slab's middle, and followed to the interface along any field there.", "check_against_measurements": {"summary": "The barriers were compared with published measurements on 249 pairs, whatever face was measured and with a pair's two barriers related by its measured gap, and were 0.45 eV off for electrons and 0.53 for holes (root mean square), with the largest misses on wide gaps. Their differences between two substrates under one metal beat predicting none, though for electrons only narrowly without the gaps of over 5 eV, but those between two metals on one substrate didn't: they were 0.44 eV off against 0.38, though 70% of those measured at 0.2 eV or more had the right sign. The works were compared with those of 62 pairs, mostly from liquid drops on ceramics or glass and then raised by 28% (the median by which the solid metals' calculated surface energies exceed their liquids' measured surface tensions), and were 0.76 J/m² too high on average, most of all on nitrides, SiC and diamond, and their differences were worse than predicting none (1.04 against 0.54 J/m²). The dipole is unchecked. Where two metals' barriers were calculated to differ by 0.65 eV or more, the measured difference was typically a third of that, so a ranking of metals is the calculation's, and may not hold in real contacts. The 25 electron barriers that were calculated at 0.6 eV or less, with 1.5 eV or more for holes, were 0.5 eV too low on average. About a fifth of the library was added after this comparison: most of its magnets, ordered alloys and semimetals, every crystal of over 24 atoms, and those with Pr, Nd or a noble gas. Eleven electron barriers with those metals, seven of them Cr's, were then 0.77 eV off, or 0.43 without Cr on BN, which was 2.2 eV too low. Three more were stopped unfinished.", "properties": {"electron barrier": {"bar": "missed, with an error in a change of substrate of 0.63 eV, against a bar of 0.40 and 1.31 for predicting no change", "least_change_taken_as_resolved": "0.65 eV"}, "hole barrier": {"bar": "missed, with an error in a change of substrate of 0.80 eV, against a bar of 0.40 and 1.71 for predicting no change", "least_change_taken_as_resolved": "0.8 eV"}}, "failed": {"a barrier's change between two metals on one substrate": "an error of 0.44 eV, against a bar of 0.40 and 0.38 for predicting no change", "work of separation": "an error in a change of 1.04 J/m², against a bar of 0.45 and 0.54 for predicting no change"}}, "warnings": ["Nothing tests how far the two crystals would react in time, or whether this interface could be grown. Other faces, endings or oxygen contents can give very different values."], "caution": "Some of these results are doubtful; see the notes after them.", "substrate": {"formula": "NiSi3P4", "space_group": "I-42m", "lattice_lengths_A": [5.155, 5.155, 10.338], "face": "(100)", "cells_in_the_ending": 1, "outer_planes_before_relaxing": "P₂, NiSi₃ at 1.3 Å, P₄ at 2.6 Å (the cut goes through a plane of P₄, and leaves it partly filled, with P₂)", "on_the_relaxed_bare_face": "each element's outermost atom lies at a depth of 0.0 Å for P, 0.9 Å for Si and 1.4 Å for Ni", "hse06_gap_eV": 0.91, "r2scan_rvv10_gap_without_spin_orbit_coupling_eV": 0.42, "spin_orbit_coupling_included": false, "bare_ionisation_energy_eV": 5.54, "bare_electron_affinity_eV": 4.63}, "film": {"formula": "HfRu", "space_group": "Pm-3m", "lattice_lengths_A": [3.219, 3.219, 3.219], "face": "(100)", "cells_in_the_ending": 1, "outer_planes_before_relaxing": "Ru, Hf at 1.6 Å", "on_the_relaxed_bare_face": "each element's outermost atom lies at a depth of 0.0 Å for Ru and 1.3 Å for Hf", "note": "The lattice lengths are the unstrained crystal's, and the bare levels the strained film's.", "bare_work_function_eV": 4.0}, "fit": "10 cells of HfRu(100) on 2 of NiSi₃P₄(100), with [03-1] along [010], in 106.6 Å² and 224 atoms; the film is strained by +1.5% and +1.3% in the plane and −0.4% along its normal", "values": {"electron_barrier_eV": 0.58, "hole_barrier_eV": 0.33, "work_of_separation_J_per_m2": 3.66, "shortest_distance_across_A": 2.23, "interface_dipole_eV": -1.21}, "standard_errors": {"electron_barrier_eV": 0.2, "hole_barrier_eV": 0.2, "interface_dipole_eV": 0.2}, "definitions": {"electron_barrier_eV": "The substrate's conduction edge less the Fermi level.", "hole_barrier_eV": "The Fermi level less the substrate's valence edge.", "work_of_separation_J_per_m2": "The energy to part the interface into two relaxed slabs, with the film still strained.", "shortest_distance_across_A": "The shortest distance between an atom of the substrate and one of the film.", "interface_dipole_eV": "How far joining raises the film's levels against the substrate's, from where a common vacuum level puts them.", "standard_errors": "Rough allowances for tied endings, a field in a slab, charge in r²SCAN's bands or a semimetal's gap on the k-mesh. They aren't statistical, and leave out the method's own error."}, "search": ["the learned potential PET-MAD, with D3's dispersion, relaxed 64 placings of 4 pairs of endings, and has a work of separation of 3.92 J/m² for this one", "NiSi₃P₄ ends, before relaxing and in one cell of its face, in P₂, NiSi₃ at 1.3 Å, P₄ at 2.6 Å (the cut goes through a plane of P₄, and leaves it partly filled, with P₂)", "HfRu ends, before relaxing and in one cell of its face, in Ru, Hf at 1.6 Å"], "other_endings": ["in the same DFT with NiSi₃P₄ ending in another arrangement of the same planes and HfRu ending in Hf, Ru at 1.6 Å, which ranks 0.15 J/m² behind: electron barrier 0.57 eV, hole barrier 0.34 eV, dipole −0.71 eV and work of separation 3.30 J/m², with a bare ionisation energy of 5.35 eV for NiSi₃P₄, a bare work function of 4.30 eV for HfRu and Hf–P nearest across (its joined cell's furthest atom, of P, moved 1.74 Å; less sure, for charge in r²SCAN's own bands, states deep in a bare slab's gap, a rearranged joined cell, a rearranged bare slab and the start of a reaction or of mixing)", "in the same DFT with NiSi₃P₄ ending in another arrangement of the same planes, which ranks 0.15 J/m² behind: electron barrier 0.61 eV, hole barrier 0.31 eV, dipole −1.04 eV and work of separation 3.30 J/m², with a bare ionisation energy of 5.35 eV for NiSi₃P₄ and Ru–P nearest across (its joined cell's furthest atom, of P, moved 1.57 Å; less sure, for charge in r²SCAN's own bands, states deep in a bare slab's gap, a rearranged joined cell, a rearranged bare slab and the start of a reaction or of mixing)"], "bonding": "shortest distance across 2.23 Å (Ru–P, the film's atom first); contacts within 1.17 times their covalent radii and 0.7 Å of both atoms' shortest: Ru–P 12.2 per nm² at 2.23–2.93 Å, Ru–Si 12.2 per nm² at 2.33–2.88 Å, Ru–Ni 3.8 per nm² at 2.54–2.80 Å, Hf–P 4.7 per nm² at 2.65–2.83 Å, Hf–Si 1.9 per nm² at 2.78–2.94 Å", "structure": {"cell_A": [[10.31, 0.0, 0.0], [0.0, 10.338, 0.0], [0.0, 0.0, 48.0]], "symbols": "P P Ni Si Si Si P P P P Ni Si Si Si P P P P Ni Si Si Si P P P P Ni Si Si Si P P P P Ni Si Si Si P P P P Ni Si Si Si P P P P Ni Si Si Si P P P P Ni Si Si Si P P P P Ni Si Si Si P P P P Ni Si Si Si P P P P Ni Si Si Si P P P P Ni Si Si Si P P P P Ni Si Si Si P P P P Ni Si Si Si P P P P Ni Si Si Si P P P P Ni Si Si Si P P P P Ni Si Si Si P P P P Ni Si Si Si P P Hf Ru Hf Ru Hf Ru Hf Ru Hf Ru Hf Ru Hf Ru Hf Ru Hf Ru Hf Ru Hf Ru Hf Ru Hf Ru Hf Ru Hf Ru Hf Ru Hf Ru Hf Ru Hf Ru Hf Ru Hf Ru Hf Ru Hf Ru Hf Ru Hf Ru Hf Ru Hf Ru Hf Ru Hf Ru Hf Ru Hf Ru Hf Ru Hf Ru Hf Ru Hf Ru Hf Ru Hf Ru Hf Ru Hf Ru Hf Ru", "substrate_atoms": 144, "positions_from_the_learned_potential_A": [[0.66, 3.82, 6.55], [4.31, 2.11, 6.57], [9.79, 0.56, 8.06], [4.82, 5.4, 7.92], [2.99, 7.22, 7.5], [2.53, 2.88, 7.72], [3.95, 8.95, 8.84], [1.31, 1.27, 8.86], [3.64, 4.07, 9.32], [1.39, 6.36, 9.05], [2.43, 5.26, 10.61], [2.65, 10.29, 10.16], [10.2, 2.52, 10.2], [0.14, 7.8, 10.25], [1.21, 3.82, 11.57], [3.9, 6.49, 11.55], [1.3, 9.16, 11.62], [3.89, 1.19, 11.6], [0.0, 0.0, 12.86], [0.0, 5.17, 12.86], [2.58, 7.75, 12.86], [2.58, 2.58, 12.86], [3.91, 9.11, 14.11], [1.25, 1.23, 14.11], [3.82, 3.94, 14.2], [1.33, 6.4, 14.2], [2.58, 5.17, 15.44], [2.58, 0.0, 15.44], [5.15, 2.58, 15.44], [0.0, 7.75, 15.44], [1.33, 3.94, 16.69], [3.82, 6.4, 16.69], [1.25, 9.11, 16.77], [3.91, 1.23, 16.77], [0.0, 0.0, 18.02], [5.15, 5.17, 18.02], [2.58, 7.75, 18.02], [2.58, 2.58, 18.02], [3.91, 9.11, 19.26], [1.25, 1.23, 19.26], [3.82, 3.94, 19.35], [1.33, 6.4, 19.35], [2.58, 5.17, 20.6], [2.58, 0.0, 20.6], [0.0, 2.58, 20.6], [0.0, 7.75, 20.6], [1.33, 3.94, 21.84], [3.82, 6.4, 21.84], [1.25, 9.11, 21.93], [3.91, 1.23, 21.93], [0.0, 0.0, 23.17], [0.0, 5.17, 23.17], [2.58, 7.75, 23.17], [2.58, 2.58, 23.17], [3.91, 9.1, 24.42], [1.27, 1.22, 24.4], [3.78, 3.95, 24.5], [1.4, 6.38, 24.52], [2.74, 5.3, 25.84], [2.52, 10.25, 25.79], [0.09, 2.68, 25.66], [0.03, 7.7, 25.78], [1.28, 4.1, 26.96], [3.89, 6.49, 27.35], [1.3, 8.95, 27.17], [3.89, 1.15, 27.05], [10.08, 10.14, 28.09], [10.18, 5.19, 28.52], [2.45, 7.66, 28.96], [2.59, 2.68, 28.12], [0.6, 1.37, 29.37], [4.28, 3.62, 29.3], [5.82, 3.82, 6.55], [9.46, 2.11, 6.57], [4.63, 0.56, 8.06], [9.97, 5.4, 7.92], [8.15, 7.22, 7.5], [7.68, 2.88, 7.72], [9.11, 8.95, 8.84], [6.46, 1.27, 8.86], [8.79, 4.07, 9.32], [6.54, 6.36, 9.05], [7.59, 5.26, 10.61], [7.81, 10.29, 10.16], [5.05, 2.52, 10.2], [5.3, 7.8, 10.25], [6.37, 3.82, 11.57], [9.05, 6.49, 11.55], [6.46, 9.16, 11.62], [9.05, 1.19, 11.6], [5.15, 0.0, 12.86], [5.15, 5.17, 12.86], [7.73, 7.75, 12.86], [7.73, 2.58, 12.86], [9.06, 9.11, 14.11], [6.4, 1.23, 14.11], [8.98, 3.94, 14.2], [6.49, 6.4, 14.2], [7.73, 5.17, 15.44], [7.73, 0.0, 15.44], [10.31, 2.58, 15.44], [5.15, 7.75, 15.44], [6.49, 3.94, 16.69], [8.98, 6.4, 16.69], [6.4, 9.11, 16.77], [9.06, 1.23, 16.77], [5.15, 0.0, 18.02], [10.31, 5.17, 18.02], [7.73, 7.75, 18.02], [7.73, 2.58, 18.02], [9.06, 9.11, 19.26], [6.4, 1.23, 19.26], [8.98, 3.94, 19.35], [6.49, 6.4, 19.35], [7.73, 5.17, 20.6], [7.73, 0.0, 20.6], [5.15, 2.58, 20.6], [5.15, 7.75, 20.6], [6.49, 3.94, 21.84], [8.98, 6.4, 21.84], [6.4, 9.11, 21.93], [9.06, 1.23, 21.93], [5.15, 0.0, 23.17], [5.15, 5.17, 23.17], [7.73, 7.75, 23.17], [7.73, 2.58, 23.17], [9.1, 9.06, 24.4], [6.4, 1.23, 24.34], [8.93, 4.0, 24.52], [6.44, 6.45, 24.53], [7.67, 5.2, 25.77], [7.72, 10.33, 25.65], [5.1, 2.52, 25.65], [5.09, 7.77, 25.87], [6.22, 3.95, 26.84], [8.95, 6.49, 27.03], [6.51, 9.12, 27.09], [9.11, 1.28, 26.85], [5.27, 0.03, 28.33], [5.45, 6.67, 29.11], [8.45, 8.4, 28.33], [7.54, 2.54, 27.87], [6.96, 0.9, 29.32], [8.21, 4.1, 29.29], [6.54, 9.7, 41.45], [5.51, 1.44, 39.96], [6.54, 9.7, 38.28], [5.51, 1.43, 36.69], [6.55, 9.71, 35.01], [5.53, 1.44, 33.45], [6.56, 9.71, 31.65], [5.2, 1.76, 30.38], [7.57, 2.47, 41.45], [6.54, 4.54, 39.96], [7.57, 2.47, 38.28], [6.54, 4.53, 36.69], [7.57, 2.46, 34.99], [6.58, 4.54, 33.45], [7.59, 2.45, 31.61], [6.22, 4.71, 30.29], [8.6, 5.57, 41.45], [7.57, 7.64, 39.96], [8.6, 5.57, 38.28], [7.57, 7.64, 36.69], [8.6, 5.56, 35.02], [7.58, 7.63, 33.47], [8.59, 5.54, 31.69], [7.49, 7.57, 30.34], [3.45, 0.4, 41.45], [2.42, 2.47, 39.96], [3.45, 0.4, 38.28], [2.42, 2.47, 36.69], [3.46, 0.4, 35.05], [2.42, 2.45, 33.56], [3.46, 0.38, 31.77], [2.41, 2.47, 30.44], [4.48, 3.5, 41.45], [3.45, 5.57, 39.96], [4.48, 3.5, 38.28], [3.45, 5.57, 36.69], [4.49, 3.5, 35.12], [3.44, 5.61, 33.55], [4.44, 3.59, 32.04], [3.46, 5.6, 30.32], [5.51, 6.6, 41.45], [4.48, 8.67, 39.96], [5.51, 6.6, 38.28], [4.48, 8.67, 36.69], [5.52, 6.62, 35.08], [4.5, 8.7, 33.49], [5.47, 6.66, 31.91], [4.39, 8.53, 30.27], [0.36, 1.43, 41.45], [9.63, 3.5, 39.96], [0.36, 1.43, 38.28], [9.63, 3.5, 36.69], [0.35, 1.43, 35.12], [9.63, 3.49, 33.47], [0.39, 1.33, 32.03], [9.99, 3.28, 30.4], [1.39, 4.53, 41.45], [0.35, 6.61, 39.96], [1.39, 4.53, 38.28], [0.36, 6.6, 36.69], [1.37, 4.53, 35.07], [0.33, 6.59, 33.49], [1.4, 4.57, 31.85], [0.55, 6.58, 30.3], [2.42, 7.63, 41.45], [1.38, 9.71, 39.96], [2.42, 7.63, 38.28], [1.39, 9.7, 36.69], [2.41, 7.64, 35.08], [1.4, 9.66, 33.52], [2.43, 7.65, 31.87], [1.4, 9.64, 30.3], [9.64, 8.67, 41.45], [8.6, 0.4, 39.96], [9.64, 8.67, 38.28], [8.6, 0.4, 36.69], [9.62, 8.66, 35.04], [8.57, 0.37, 33.44], [9.65, 8.56, 31.76], [8.88, 0.23, 30.3]], "relaxed_positions_A": [[0.66, 3.82, 6.55], [4.31, 2.11, 6.57], [9.79, 0.56, 8.06], [4.82, 5.4, 7.92], [2.99, 7.22, 7.5], [2.53, 2.88, 7.72], [3.95, 8.95, 8.84], [1.31, 1.27, 8.86], [3.64, 4.07, 9.32], [1.39, 6.36, 9.05], [2.43, 5.26, 10.61], [2.65, 10.29, 10.16], [10.2, 2.52, 10.2], [0.14, 7.8, 10.25], [1.21, 3.82, 11.57], [3.9, 6.49, 11.55], [1.3, 9.16, 11.62], [3.89, 1.19, 11.6], [0.0, 0.0, 12.86], [0.0, 5.17, 12.86], [2.58, 7.75, 12.86], [2.58, 2.58, 12.86], [3.91, 9.11, 14.11], [1.25, 1.23, 14.11], [3.82, 3.94, 14.2], [1.33, 6.4, 14.2], [2.58, 5.17, 15.44], [2.58, 0.0, 15.44], [5.15, 2.58, 15.44], [0.0, 7.75, 15.44], [1.33, 3.94, 16.69], [3.82, 6.4, 16.69], [1.25, 9.11, 16.77], [3.91, 1.23, 16.77], [0.0, 0.0, 18.02], [5.15, 5.17, 18.02], [2.58, 7.75, 18.02], [2.58, 2.58, 18.02], [3.91, 9.11, 19.26], [1.25, 1.23, 19.26], [3.82, 3.94, 19.35], [1.33, 6.4, 19.35], [2.58, 5.17, 20.6], [2.58, 0.0, 20.6], [0.0, 2.58, 20.6], [0.0, 7.75, 20.6], [1.33, 3.94, 21.84], [3.82, 6.4, 21.84], [1.25, 9.11, 21.93], [3.91, 1.23, 21.93], [0.0, 0.0, 23.17], [0.0, 5.17, 23.17], [2.58, 7.75, 23.17], [2.58, 2.58, 23.17], [3.91, 9.1, 24.42], [1.28, 1.2, 24.4], [3.8, 3.95, 24.55], [1.41, 6.37, 24.52], [2.7, 5.26, 25.9], [2.52, 10.21, 25.78], [0.05, 2.64, 25.64], [0.02, 7.67, 25.74], [1.24, 4.02, 26.98], [3.9, 6.51, 27.33], [1.3, 8.88, 27.13], [3.88, 1.08, 27.07], [10.06, 10.0, 28.11], [10.19, 5.18, 28.48], [2.31, 7.58, 28.93], [2.48, 2.53, 28.1], [0.57, 1.19, 29.41], [4.15, 3.4, 29.33], [5.82, 3.82, 6.55], [9.46, 2.11, 6.57], [4.63, 0.56, 8.06], [9.97, 5.4, 7.92], [8.15, 7.22, 7.5], [7.68, 2.88, 7.72], [9.11, 8.95, 8.84], [6.46, 1.27, 8.86], [8.79, 4.07, 9.32], [6.54, 6.36, 9.05], [7.59, 5.26, 10.61], [7.81, 10.29, 10.16], [5.05, 2.52, 10.2], [5.3, 7.8, 10.25], [6.37, 3.82, 11.57], [9.05, 6.49, 11.55], [6.46, 9.16, 11.62], [9.05, 1.19, 11.6], [5.15, 0.0, 12.86], [5.15, 5.17, 12.86], [7.73, 7.75, 12.86], [7.73, 2.58, 12.86], [9.06, 9.11, 14.11], [6.4, 1.23, 14.11], [8.98, 3.94, 14.2], [6.49, 6.4, 14.2], [7.73, 5.17, 15.44], [7.73, 0.0, 15.44], [10.31, 2.58, 15.44], [5.15, 7.75, 15.44], [6.49, 3.94, 16.69], [8.98, 6.4, 16.69], [6.4, 9.11, 16.77], [9.06, 1.23, 16.77], [5.15, 0.0, 18.02], [10.31, 5.17, 18.02], [7.73, 7.75, 18.02], [7.73, 2.58, 18.02], [9.06, 9.11, 19.26], [6.4, 1.23, 19.26], [8.98, 3.94, 19.35], [6.49, 6.4, 19.35], [7.73, 5.17, 20.6], [7.73, 0.0, 20.6], [5.15, 2.58, 20.6], [5.15, 7.75, 20.6], [6.49, 3.94, 21.84], [8.98, 6.4, 21.84], [6.4, 9.11, 21.93], [9.06, 1.23, 21.93], [5.15, 0.0, 23.17], [5.15, 5.17, 23.17], [7.73, 7.75, 23.17], [7.73, 2.58, 23.17], [9.09, 9.06, 24.38], [6.38, 1.26, 24.38], [8.92, 3.99, 24.53], [6.45, 6.42, 24.54], [7.64, 5.15, 25.81], [7.71, 10.32, 25.61], [5.12, 2.56, 25.78], [5.1, 7.76, 25.83], [6.3, 3.96, 27.09], [8.96, 6.45, 27.01], [6.51, 9.11, 27.05], [9.15, 1.18, 26.83], [5.25, -0.05, 28.34], [5.44, 6.61, 29.07], [8.38, 8.34, 28.33], [7.62, 2.4, 27.95], [6.97, 0.76, 29.34], [8.26, 4.02, 29.33], [6.52, 9.54, 41.4], [5.48, 1.27, 39.91], [6.52, 9.54, 38.23], [5.48, 1.27, 36.64], [6.52, 9.55, 34.98], [5.49, 1.28, 33.43], [6.52, 9.55, 31.66], [5.16, 1.55, 30.38], [7.55, 2.3, 41.4], [6.51, 4.38, 39.91], [7.55, 2.3, 38.23], [6.51, 4.37, 36.64], [7.55, 2.3, 34.98], [6.54, 4.38, 33.41], [7.54, 2.27, 31.66], [6.13, 4.51, 29.96], [8.58, 5.4, 41.4], [7.54, 7.48, 39.91], [8.58, 5.41, 38.23], [7.55, 7.47, 36.64], [8.57, 5.4, 35.0], [7.54, 7.45, 33.43], [8.56, 5.39, 31.71], [7.45, 7.43, 30.32], [3.42, 0.24, 41.4], [2.39, 2.31, 39.91], [3.42, 0.24, 38.23], [2.39, 2.3, 36.64], [3.44, 0.24, 35.04], [2.4, 2.31, 33.53], [3.41, 0.22, 31.82], [2.36, 2.28, 30.44], [4.45, 3.34, 41.4], [3.42, 5.41, 39.91], [4.45, 3.34, 38.23], [3.42, 5.41, 36.64], [4.46, 3.33, 35.08], [3.42, 5.44, 33.5], [4.43, 3.43, 31.99], [3.4, 5.47, 30.26], [5.49, 6.44, 41.4], [4.45, 8.51, 39.91], [5.49, 6.44, 38.23], [4.45, 8.51, 36.64], [5.5, 6.45, 35.04], [4.47, 8.51, 33.45], [5.45, 6.47, 31.84], [4.32, 8.43, 30.21], [0.33, 1.27, 41.4], [9.61, 3.34, 39.91], [0.33, 1.27, 38.23], [9.61, 3.34, 36.64], [0.32, 1.27, 35.1], [9.6, 3.33, 33.44], [0.33, 1.18, 32.05], [9.98, 3.11, 30.42], [1.36, 4.37, 41.4], [0.33, 6.44, 39.91], [1.36, 4.37, 38.23], [0.33, 6.44, 36.64], [1.35, 4.37, 35.05], [0.31, 6.43, 33.46], [1.39, 4.41, 31.86], [0.57, 6.45, 30.31], [2.39, 7.47, 41.4], [1.36, 9.54, 39.91], [2.39, 7.47, 38.23], [1.36, 9.54, 36.64], [2.39, 7.48, 35.06], [1.38, 9.5, 33.51], [2.43, 7.5, 31.87], [1.35, 9.5, 30.33], [9.61, 8.51, 41.4], [8.58, 0.24, 39.91], [9.61, 8.51, 38.23], [8.58, 0.24, 36.64], [9.59, 8.49, 35.03], [8.54, 0.21, 33.44], [9.63, 8.4, 31.81], [8.87, 0.02, 30.32]], "largest_force_eV_per_A": 0.07}, "notes_on_the_results": {"known_limit": "Against measurements of liquid metals on crystals with a gap, this method's works of separation did worse than predicting no change. They are those of ideal, clean faces, and can be many times the measured ones, above all on diamond, SiC and nitrides. Our DFT code often warns that a k-mesh, which is shifted off Γ, lacks the crystal's symmetry. For 107 bulk crystals with that warning, the HSE06 gaps were within 0.1 eV of VASP's. Its effect on the slabs is untested. ", "warnings": ["Alone, the slab of NiSi₃P₄ has states deep in its gap, as a face that isn't fully reconstructed does. Its bare levels, the dipole and the work may therefore be far from a real surface's, and so may the line-up where the crystals hardly bond.", "The Fermi level has reached r²SCAN's own valence band, whose carriers hold it back, so the barriers are less sure. The edges are read just behind the relaxed atoms.", "The joined cell has rearranged, moving an atom of Si in NiSi₃P₄ by 1.6 Å, and another search could end elsewhere.", "The crystals have begun to react or mix, and the values include that. These atoms have lost at least half of their shortest bonds to their own crystal, and are bonded to the other: 1 P of NiSi₃P₄ (from Si to Ru) and 1 Si of NiSi₃P₄ (from P to Ru)."]}, "run_times": ["structure search with the learned potential PET-MAD and D3 (224 atoms): 693 s on 16 vCPUs (AMD EPYC).", "r²SCAN+rVV10 potentials and edges of a bulk crystal in our DFT code (8 atoms): 7 s on 16 vCPUs (Intel Xeon).", "HSE06 band edges of a bulk crystal in our DFT code (8 atoms): 8 s on 16 vCPUs (AMD EPYC).", "r²SCAN+rVV10 relaxation of a slab in our DFT code, 6 runs (80 to 224 atoms): 191 to 2,200 s each on 16 vCPUs (AMD EPYC, Intel Xeon).", "r²SCAN+rVV10 single point of a slab in our DFT code, 3 runs (224 atoms): 388 to 626 s each on 60 vCPUs (AMD EPYC, Intel Xeon).", "r²SCAN+rVV10 single point of a slab in our DFT code, 4 runs (80 to 144 atoms): 174 to 262 s each on 16 vCPUs (AMD EPYC).", "r²SCAN+rVV10 relaxation of a slab in our DFT code (80 atoms): 658 s on 16 vCPUs (Intel Xeon)."]}